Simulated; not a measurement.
{"formula": "La2Pd3InSi4", "space_group": "P-4m2", "property": "plasma frequency and Fermi velocity", "method": {"name": "r²SCAN", "program": "The DFT code and BoltzTraP2 26.3.1", "known_error": "In our tests on 28 metals, its plasma frequencies missed the measured ones by 13% in the median and were mostly too high, most of all in the magnets Fe and FeSn, at 1.7 and 2.6 times the measured."}, "notes": ["BoltzTraP2 interpolated the bands from 276 irreducible k-points. The sums over the Fermi surface are at 300 K, without spin–orbit coupling. The plasma frequency is Drude's, unscreened. All electrons are taken to have one mean free path λ, which isn't calculated. Correlations that make electrons heavier are left out."], "structure": {"cell": {"a": 4.293, "c": 10.407}, "sites": [["La", "2g", 0, 0.5, 0.2635], ["Pd", "1a", 0, 0, 0], ["Pd", "2g", 0, 0.5, 0.6137], ["In", "1b", 0.5, 0.5, 0], ["Si", "1c", 0.5, 0.5, 0.5], ["Si", "1d", 0, 0, 0.5], ["Si", "2g", 0, 0.5, 0.8484]], "relaxed_in": "r²SCAN", "starting_structure": "a guess, made by putting other elements into a known structure and scaling its cell"}, "values": {"plasma_frequency_eV": 4.29, "rms_fermi_velocity_1e5_m_per_s": 6.22, "resistivity_times_mean_free_path_1e-16_ohm_m2": 17.9, "lowest_plasma_frequency_eV": 2.3, "highest_plasma_frequency_eV": 5.0, "resistivity_times_mean_free_path_along_best_axis_1e-16_ohm_m2": 13.5, "resistivity_times_mean_free_path_along_worst_axis_1e-16_ohm_m2": 51.8}, "ground_state": {"method": "r²SCAN", "program": "dft", "energy_above_hull_meV_per_atom": 33, "magnetic_order": "none"}, "notes_on_the_results": {"notes": ["The plasma frequency is 5.00 eV in the ab plane and 2.30 along c, with a root mean square of 4.29. On their own k-mesh, these sums have 0.35 states per eV and atom at the Fermi level.", "The resistivity times λ is 13.5 × 10⁻¹⁶ Ω m² in the ab plane and 51.8 along c, with a harmonic mean of 17.9."]}, "run_times": {"this_property": ["r²SCAN single point with band energies (10 atoms, 256 k-points, bands at 50 k-points): 20 s on 4 vCPUs (AMD EPYC).", "r²SCAN single point with band energies, 4 runs (10 atoms, 256 k-points): from 13 s (bands at 126 k-points) to 30 s (bands at 320 k-points) on 16 vCPUs (AMD EPYC), summing to 87 s.", "BoltzTraP2, band interpolation and Boltzmann transport, 3 runs (10 atoms, 5 bands): from 4 s (50 irreducible k-points) to 4 s (276 irreducible k-points) on 4 vCPUs (AMD EPYC), summing to 12 s.", "Together these used 25 vCPU-minutes."]}}